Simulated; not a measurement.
{"formula": "CsAgPuSe3", "space_group": "Cmcm", "property": "effective masses", "method": {"name": "r²SCAN+rVV10 without spin–orbit coupling or phonons, as the bare bands' conductivity masses, averaged over each edge's carriers at 300 K", "program": "The DFT code and BoltzTraP2 26.3.1", "known_error": "We have no test on magnets or on bands as narrow as its electrons', whose masses depend strongly on the functional, and whose real carriers often hop as small polarons."}, "notes": ["A carrier's mass is the harmonic mean over directions.", "The distance to the next band is the least at one k-point, among the states within 0.1 eV of the edge.", "The moments are held in their order, which a real crystal may have lost at 300 K. Another order, even of nearly the same energy, can halve or double a heavy mass.", "Values are capped at 50 mₑ. A heavier mass is only rough, and the interpolation's noise can make it far too light.", "In reality an actinide's 5f bands are much changed by spin–orbit coupling and by correlation, which are left out, so the figures for any edge that is made of them are only a rough guide.", "The remaining notes are on the crystal's structure and ground state.", "A partly filled 5f shell has several states in r²SCAN, and a calculation can end in one that is up to 0.1 eV per atom above the lowest, with another gap and another ranking of the magnetic orders.", "r²SCAN puts the filled 5f levels of plutonium too high and the empty ones too low, so the real gap may be much wider than r²SCAN's.", "r²SCAN+rVV10 can choose the wrong magnetic order, or give one to a crystal that really has none."], "caution": "Some of these results are doubtful; see the notes after them.", "values": {"electron_mass_mₑ": 9.0, "electron_masses_by_direction_mₑ": {"along a": 3.8, "along c": 14, "along b": "over 50"}, "electron_density_of_states_mass_mₑ": 7.3, "effective_density_of_conduction_states_at_300_K_per_cm3": 5e+20, "distance_to_the_next_conduction_band_of_its_spin_eV": 0.0, "hole_mass_mₑ": 1.9, "hole_masses_by_direction_mₑ": {"along c": 0.73, "along a": 4.1, "along b": "over 50"}, "hole_density_of_states_mass_mₑ": 3.0, "effective_density_of_valence_states_at_300_K_per_cm3": 1.3e+20, "distance_to_the_next_valence_band_of_its_spin_eV": 0.17}, "structure": {"cell": {"a": 4.26, "b": 15.513, "c": 10.848}, "sites": [["Cs", "4c", 0, 0.2547, 0.25], ["Ag", "4c", 0, 0.5426, 0.25], ["Pu", "4a", 0, 0, 0], ["Se", "4c", 0, 0.9412, 0.25], ["Se", "8f", 0, 0.3804, 0.5387]], "relaxed_in": "r²SCAN+rVV10", "starting_structure": "a guess, made by putting other elements into another crystal's structure, and relaxing or resizing it with learned potentials"}, "ground_state": {"method": "r²SCAN+rVV10", "program": "dft", "energy_above_hull_meV_per_atom": 0, "magnetic_order": "antiferromagnetic", "kind_of_order_is_decided_in_this_method": false}, "notes_on_the_results": {"notes": ["Electrons: 3.83 mₑ along a, 14.2 along c and over 5200 along b, with a harmonic mean of 9.03. Their density-of-states mass, with all bands and valleys, is 7.35 mₑ. At the edge's own wavevector, the next band of its spin lies 0.05 eV higher. Among the states within 0.1 eV of the edge, that vertical distance falls to zero.", "Holes: 0.73 mₑ along c, 4.14 along a and 43000 along b, with a harmonic mean of 1.86. Their density-of-states mass, with all bands and valleys, is 2.97 mₑ. At the edge's own wavevector, the next band of its spin lies 0.26 eV lower. Among the states within 0.1 eV of the edge, that vertical distance falls to about 0.17 eV.", "The gap of these bands, 0.25 eV, is well under HSE06's, 0.96, so their edges may be other states than the real ones, or have other shapes.", "The magnetic cell is twice as large as the crystal's primitive cell. That folds the bands, so the next band can be the same one, brought from another wavevector.", "The remaining notes are on the crystal's structure and ground state.", "The ground state's moments on plutonium are the spins alone, without the orbital moments that spin–orbit coupling brings. The real moments on plutonium, and their order, may be quite different, or they may vanish.", "The magnetic order is undecided, since the lowest states are too close to rank with confidence.", "The ground state's band edges weren't searched for again with spin–orbit coupling, so its gap with that may be too wide."]}, "run_times": {"this_property": ["r²SCAN+rVV10 single point with band energies, 7 runs (24 atoms, 60 k-points, spin-polarised): from 3.6 min (bands at 22 k-points) to 10 min (bands at 253 k-points) on 16 vCPUs (Intel Xeon), summing to 47 min.", "BoltzTraP2, band interpolation and Boltzmann transport (24 atoms, 28 bands, 373 irreducible k-points): 4 s on 4 vCPUs (AMD EPYC).", "Together these used 13 vCPU-hours."]}}